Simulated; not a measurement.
{"subject": "Segregation of F to the Σ3 (111)[1-10] symmetric tilt boundary of Mo (bcc)", "series": ["Guests at the Σ3 (111)[1-10] symmetric tilt boundary of Mo (bcc), in which the guest changes", "F at the grain boundaries of Mo (bcc), in which the boundary changes", "F at the Σ3 (111)[1-10] symmetric tilt boundary of bcc metals, in which the host changes"], "method": "Plane-wave PAW r²SCAN, at a cutoff of 570 eV, with no spin–orbit coupling, zero-point energy or entropy. The periodic cell has 120 sites and one guest for every 0.69 nm² of the boundary, 8.9 Å from its images. Its size is fixed, and its second boundary, whose atoms are held, is 13.9 Å away. The learned potential PET-MAD proposed forms at the boundary from 78 starts. r²SCAN relaxed 10 of those forms, mostly the likeliest to be lowest. The perfect crystal, in a cell of 128 sites, was searched likewise. The starts had the guest both on sites and in holes, and an atom that it replaces goes to the perfect crystal. The boundary has more symmetry than the whole cell, so some of the forms that were relaxed may be near copies. Only the lowest of any that match is listed. A guest beside a vacancy wasn't tried, and a large one may lie lower there. Relaxations ran to 0.015 eV/Å, looser than the program's default, on 6 k-points with a Gaussian smearing of 0.25 eV. Each energy is a single point on 30 k-points, at a smearing of 0.15 eV, with a search for lower electronic states, extrapolated to no smearing. In those the program solves a few k-points and interpolates to the rest, which isn't its default, and the search's trials take a coarser mesh. The other cells' meshes are about as dense. The other methods are such single points on r²SCAN's lowest structures, scaled to their own volume of Mo: PBEsol (510 eV, lengths × 0.9932) and RPBE (510 eV, lengths × 1.008). Neighbours are an element's atoms up to 1.25 times as far as its nearest. A segregation energy is a form's energy less that of the guest's lowest form in the perfect crystal, so a negative one means that the boundary binds it. Whether the guest would dissolve or precipitate isn't tested.", "known_errors": "In our tests on 14 cases in metals, twice the area moved the lowest segregation energy by 0.04 eV on average (6% of the mean size, and at most 0.20 eV), and the change in the work of separation by 0.05 eV on average (5% of the mean size, and at most 0.39 eV). Harder searches on other potentials found a form over 0.05 eV lower, in the bulk or at the boundary, in none of 40 random cases, and on the faces in 1 of 40.", "lab_check": "This sort missed its lab check, of segregation energies in metals. Differences between guests' enthalpies in one metal were off by 0.43 eV, or 139% of their measured size. The median of three of our higher-energy boundaries stood for a polycrystal. Ours is the lowest site's energy at 0 K, while a measurement is made hot, and averages over many sites.", "clean_boundary": {"method": "r²SCAN", "crystal": "bcc", "sigma": 3, "disorientation_deg": 60.0, "energy_J_m2": 2.026, "excess_volume_A": 0.26, "work_of_separation_J_m2": 4.41, "roomiest_hole_radius_A": 2.1, "roomiest_hole_radius_in_the_bulk_A": 1.76, "repeat_in_coincidence_cells": 1, "found_by": "A search of 2,861 trials on interatomic potentials, ranked by the learned PET-MAD, varied the grains' slide, the boundary's number of atoms and its repeat, at the crystal's composition. r²SCAN relaxed the lowest candidates, and this is the lowest of those that ended soundly, or the simplest that ties with it. Another form lies within 3% of its energy."}, "in_the_perfect_crystal": [{"form": "in place of Mo", "r²SCAN": {"site_without_the_guest": {"neighbours": "14 Mo at a mean 2.91 Å", "Voronoi_volume_A3": 15.6}, "guest_off_that_site_A": 1.08, "guest_to_neighbours_A": {"Mo": [2.16, 2.32, 2.32, 2.33, 2.33]}, "guest_Voronoi_volume_A3": 14.8, "largest_move_of_the_host_A": 0.09, "guest_Bader_charge_e": -0.79}}, {"form": "interstitial", "r²SCAN": {"nearest_site_of_the_clean_cell_A": 1.76, "guest_to_neighbours_A": {"Mo": [2.03, 2.03, 2.03, 2.03]}, "guest_Voronoi_volume_A3": 11.0, "largest_move_of_the_host_A": 0.28, "guest_Bader_charge_e": -0.82, "above_the_lowest_eV": 0.34}}], "at_the_boundary": [{"form": "interstitial, on the plane", "r²SCAN": {"nearest_site_of_the_clean_cell_A": 2.09, "guest_to_neighbours_A": {"Mo": [2.21, 2.22, 2.24, 2.24, 2.35, 2.46]}, "guest_Voronoi_volume_A3": 12.4, "largest_move_of_the_host_A": 0.15, "guest_Bader_charge_e": -0.81, "segregation_energy_eV": -2.43}}, {"form": "interstitial, 2.7 Å from the plane", "r²SCAN": {"nearest_site_of_the_clean_cell_A": 1.11, "guest_to_neighbours_A": {"Mo": [2.18, 2.2, 2.27, 2.35, 2.35, 2.48]}, "guest_Voronoi_volume_A3": 12.5, "largest_move_of_the_host_A": 1.26, "guest_Bader_charge_e": -0.82, "segregation_energy_eV": -2.2}}], "lowest_form": {"segregation_energy_eV": {"r²SCAN": -2.43, "PBEsol": -2.26, "RPBE": -2.07}, "agreement": "The methods agree on the sign. In r²SCAN, PBEsol and RPBE the boundary binds the guest. They span 0.36 eV, or 15% of the largest."}, "cohesion": {"method": "The cell is parted at the weakest cut that was found for the clean boundary (others may be as weak) by 13 Å of vacuum, with a dipole correction, and relaxed. The change in the work of separation is the guest's energy on the faces less that in its lowest form at the boundary (Rice and Wang's measure), so a positive one strengthens it and a negative one embrittles it. This is ideal brittle parting, with no plasticity, and it matters only as far as the guest gathers there. r²SCAN relaxed 3 of the potential's forms on the faces.", "lab_check": "This sort passed its lab check, of the sign of a guest's effect on cohesion in metals. Most of those measurements are loose, and the size of the change is unchecked.", "with_the_guest_in_its_lowest_form_on_or_just_under_either_face": {"form": "added, 2.0 Å beyond the outermost plane of a face", "r²SCAN": {"guest_to_neighbours_A": {"Mo": [1.88]}, "largest_move_of_the_host_A": 0.16, "guest_Bader_charge_e": -0.67, "change_in_work_function_eV": 0.64, "segregation_energy_eV": -5.46}, "change_in_work_of_separation_eV_per_guest": {"r²SCAN": -3.03, "PBEsol": -3.21, "RPBE": -3.45}, "at_this_coverage": {"r²SCAN": {"J_m2": -0.71, "percent_of_the_clean_work": -16.0}}, "agreement": "The methods agree on the sign. In r²SCAN, PBEsol and RPBE it lowers the work of separation of the boundary. They span 0.42 eV, or 12% of the largest."}, "with_the_guest_left_where_that_cut_finds_it": {"form": "added, 1.3 Å beyond the outermost plane of a face", "r²SCAN": {"guest_to_neighbours_A": {"Mo": [2.09, 2.17]}, "largest_move_of_the_host_A": 0.09, "guest_Bader_charge_e": -0.75, "change_in_work_function_eV": 0.13, "segregation_energy_eV": -5.45}, "change_in_work_of_separation_eV_per_guest": {"r²SCAN": -3.02, "PBEsol": -3.12, "RPBE": -3.27}, "at_this_coverage": {"r²SCAN": {"J_m2": -0.7, "percent_of_the_clean_work": -16.0}}, "agreement": "The methods agree on the sign. In r²SCAN, PBEsol and RPBE it lowers the work of this parting, which isn't the easiest. They span 0.25 eV, or 8% of the largest."}}, "structure": {"about": "The lowest form at the boundary, relaxed in r²SCAN, in Å, from the guest outwards. The boundary is normal to z.", "cell": [[8.912, 0.0, 0.0], [4.456, 7.718, 0.0], [0.0, 0.0, 27.811]], "atoms": "F 0.00 0.00 0.00; Mo -1.61 -0.85 -1.26; Mo -1.49 -1.08 1.25; Mo 0.88 0.29 2.04; Mo 0.76 0.52 -2.04; Mo -1.56 1.76 -0.02; Mo 0.79 -2.33 0.01; Mo 0.80 2.87 1.24; Mo 2.95 -0.83 -1.24; Mo 0.71 3.06 -1.22; Mo 2.94 1.64 0.00; Mo 3.04 -1.03 1.22; Mo -1.43 1.54 2.88; Mo 0.69 -2.10 -2.88; Mo -1.53 1.77 -2.89; Mo 0.80 -2.32 2.88; Mo -3.66 0.26 1.95; Mo -1.52 -0.81 -3.81; Mo -1.42 -1.03 3.81; Mo -1.53 -3.39 -1.96; Mo -3.76 0.46 -1.96; Mo -3.72 -2.21 0.00; Mo -1.44 -3.59 1.96; Mo 3.03 1.54 2.89; Mo 2.93 1.77 -2.89; Mo 0.81 0.25 4.71; Mo 0.70 0.48 -4.71; Mo 0.80 2.84 3.82; Mo 2.93 -0.82 -3.82; Mo 0.70 3.05 -3.82; Mo 3.03 -1.03 3.82; Mo -3.76 -2.10 -2.89; Mo -3.66 -2.32 2.89; Mo -3.65 0.25 4.70; Mo -1.42 1.54 5.60; Mo -1.53 -3.38 -4.70; Mo 0.70 -2.09 -5.61; Mo -3.76 0.48 -4.70; Mo -1.53 1.77 -5.61; Mo 5.25 2.83 1.22; Mo -1.42 -3.61 4.70; Mo 5.15 3.04 -1.22; Mo 0.80 -2.32 5.60; Mo 3.03 1.54 5.61; Mo 2.93 1.77 -5.61; Mo -1.53 -0.80 -6.52; Mo -1.43 -1.04 6.52; Mo -3.76 -2.09 -5.61; Mo -3.65 -2.32 5.61; Mo 5.26 2.83 3.81; Mo 5.16 3.05 -3.82; Mo 0.80 2.82 6.52; Mo -5.98 -3.40 -1.96; Mo -5.89 -3.59 1.96; Mo 2.92 -0.80 -6.52; Mo 0.69 3.06 -6.52; Mo 3.03 -1.04 6.52; Mo 0.80 0.24 7.43; Mo 0.70 0.49 -7.43; Mo -3.65 0.24 7.42; Mo -1.53 -3.37 -7.43; Mo -5.99 -3.38 -4.70; Mo -3.76 0.49 -7.43; Mo -5.88 -3.61 4.70; Mo -1.42 -3.61 7.42; Mo -1.42 1.52 8.34; Mo 0.69 -2.08 -8.35; Mo -1.53 1.78 -8.35; Mo 0.81 -2.33 8.34; Mo 5.26 2.82 6.52; Mo 5.15 3.06 -6.52; Mo 3.03 1.52 8.34; Mo 2.92 1.78 -8.35; Mo -3.76 -2.08 -8.35; Mo -3.65 -2.33 8.34; Mo -1.53 -0.79 -9.25; Mo -1.42 -1.05 9.25; Mo 0.81 2.81 9.24; Mo 2.92 -0.79 -9.25; Mo 0.70 3.07 -9.25; Mo 3.04 -1.05 9.25; Mo -5.99 -3.37 -7.43; Mo -5.88 -3.61 7.42; Mo 0.80 0.24 10.13; Mo 0.70 0.49 -10.13; Mo -3.65 0.24 10.13; Mo -1.53 -3.37 -10.13; Mo -3.76 0.49 -10.13; Mo -1.42 -3.61 10.13; Mo 5.26 2.81 9.24; Mo 5.15 3.07 -9.25; Mo -1.42 1.52 11.06; Mo 0.69 -2.08 -11.06; Mo -1.53 1.78 -11.06; Mo 0.81 -2.34 11.06; Mo 3.04 1.52 11.06; Mo 2.92 1.78 -11.06; Mo -3.76 -2.07 -11.06; Mo -3.65 -2.34 11.06; Mo -1.53 -0.80 -12.00; Mo -1.43 -1.04 11.99; Mo -5.99 -3.37 -10.13; Mo -5.88 -3.62 10.13; Mo 0.80 2.81 11.99; Mo 2.93 -0.80 -12.00; Mo 0.70 3.06 -12.00; Mo 3.03 -1.04 11.99; Mo 0.81 0.23 12.69; Mo 0.70 0.50 -12.70; Mo -3.65 0.23 12.69; Mo -1.53 -3.36 -12.70; Mo -3.76 0.50 -12.70; Mo -1.42 -3.62 12.69; Mo 5.26 2.81 11.99; Mo 5.15 3.06 -12.00; Mo -1.48 1.65 13.91; Mo 0.75 -2.20 13.91; Mo 2.98 1.65 13.91; Mo -5.99 -3.36 -12.70; Mo -5.88 -3.62 12.69; Mo -3.70 -2.20 13.91"}, "run_times": ["relaxations with the learned potential PET-MAD, which propose the guest's sites, 3 runs (120 to 128 atoms): 80 to 242 s each on 16 vCPUs (AMD EPYC).", "r²SCAN relaxation, 17 runs (120 to 129 atoms): 215 to 856 s each on 8 vCPUs (AMD EPYC).", "r²SCAN relaxation, in which at least one calculation stopped for want of memory, 2 runs: 594 to 683 s each on 8 vCPUs (AMD EPYC).", "r²SCAN relaxation (129 atoms): 245 s on 16 vCPUs (AMD EPYC).", "r²SCAN single point, with a search for lower electronic states, in the DFT code, 3 runs (128 to 129 atoms): 343 to 412 s each on 16 vCPUs (AMD EPYC).", "PBEsol stresses of the perfect crystal, for its lattice, in the DFT code (1 atoms): 5 s on 16 vCPUs (AMD EPYC).", "PBEsol single point, with a search for lower electronic states, in the DFT code, 7 runs (120 to 128 atoms): 25 to 37 s each on one H200.", "RPBE stresses of the perfect crystal, for its lattice, in the DFT code (1 atoms): 4 s on 16 vCPUs (AMD EPYC).", "RPBE single point, with a search for lower electronic states, in the DFT code, 7 runs (120 to 128 atoms): 18 to 39 s each on one H200.", "r²SCAN relaxation, 6 runs (120 to 121 atoms): 13 to 19 s each on one H200.", "r²SCAN single point, with a search for lower electronic states, in the DFT code, 2 runs (120 to 121 atoms): 53 to 55 s each on one H100.", "r²SCAN single point, with a search for lower electronic states, in the DFT code, 8 runs (120 to 121 atoms): 47 to 84 s each on one H200."]}